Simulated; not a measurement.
{"series": "Pairs of C on a site of Si with a defect between the sites in 4H-SiC, at the charge +1", "what_changes": "the partner", "about": "These values are gathered from the members' own records, and the series may have further members that aren't given here. A pair of members is compared in the methods that have both. The methods disagree on it if two put it in opposite orders, each by more than any stated margin, and it's otherwise too close to tell if one is within that margin. Signs are counted likewise. A percentage is null where the mean size is within the margin. Agreement between methods doesn't show that they're right.", "quantities": [{"quantity": "the relaxation volume with the Fermi level tied to the conduction band's edge, in Å³", "methods_and_checks": ["Plane-wave PAW DFT, from supercells' stresses, with each method on its own lattice. Against measurements, and as a share of their mean size, HSE06 missed the volumes of 12 dopants in Si, Ge, GaAs and diamond by 20% on average, the pressure shifts of 16 levels in Si, Ge, GaAs and InP by 19%, and the traceless dipoles of 6 defects in Si and diamond by 26%, with every clear sign right. Most of those levels' shifts are largely the band's own. No other host was checked, and so no oxide or nitride."], "members": [{"member": "an interstitial C", "HSE06": 0.8, "DD-r²SCAN": 1.1, "r²SCAN": 1.2}, {"member": "an interstitial H", "HSE06": -3.3, "DD-r²SCAN": -3.1, "r²SCAN": -3.1}], "agreement": {"margin": 0.7, "all methods": {"on_each_member's_sign": {"agree": 2, "disagree": 0}, "on_each_pair's_order": {"agree": 1, "disagree": 0}}, "DD-r²SCAN against HSE06": {"on_each_member's_sign": {"agree": 2, "disagree": 0}, "on_each_pair's_order": {"agree": 1, "disagree": 0}, "mean_difference": 0.25, "mean_absolute_difference_as_percent_of_the_mean_size": 12.2, "mean_absolute_difference_in_changes_between_members_as_percent_of_their_mean_size": 2.4}, "r²SCAN against HSE06": {"on_each_member's_sign": {"agree": 2, "disagree": 0}, "on_each_pair's_order": {"agree": 1, "disagree": 0}, "mean_difference": 0.3, "mean_absolute_difference_as_percent_of_the_mean_size": 14.6, "mean_absolute_difference_in_changes_between_members_as_percent_of_their_mean_size": 4.9}}}]}